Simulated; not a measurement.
{"formula": "Ta4CTe8", "space_group": "Pbam", "property": "plasma frequency and Fermi velocity", "method": {"name": "r²SCAN+rVV10", "program": "The DFT code and BoltzTraP2 26.3.1", "known_error": "In our tests on 28 metals, its plasma frequencies missed the measured ones by 13% in the median and were mostly too high, most of all in the magnets Fe and FeSn, at 1.7 and 2.6 times the measured."}, "notes": ["BoltzTraP2 interpolated the bands from 420 irreducible k-points. The sums over the Fermi surface are at 300 K, without spin–orbit coupling. The plasma frequency is Drude's, unscreened. All electrons are taken to have one mean free path λ, which isn't calculated. Correlations that make electrons heavier are left out."], "values": {"plasma_frequency_eV": 2.13, "rms_fermi_velocity_1e5_m_per_s": 3.7, "resistivity_times_mean_free_path_1e-16_ohm_m2": 45.4, "lowest_plasma_frequency_eV": 0.8, "highest_plasma_frequency_eV": 3.44, "resistivity_times_mean_free_path_along_best_axis_1e-16_ohm_m2": 18.4, "resistivity_times_mean_free_path_along_worst_axis_1e-16_ohm_m2": 245}, "structure": {"cell": {"a": 11.18, "b": 16.824, "c": 3.576}, "sites": [["Ta", "4g", 0.1574, 0.0723, 0], ["Ta", "4h", 0.0772, 0.9308, 0.5], ["C", "2a", 0, 0, 0], ["Te", "4g", 0.1216, 0.6721, 0], ["Te", "4g", 0.2081, 0.8285, 0], ["Te", "4h", 0.087, 0.189, 0.5], ["Te", "4h", 0.1904, 0.494, 0.5]], "relaxed_in": "r²SCAN+rVV10", "starting_structure": "a guess, made by putting other elements into another crystal's structure, and relaxing or resizing it with learned potentials"}, "ground_state": {"method": "r²SCAN+rVV10", "program": "dft", "energy_above_hull_meV_per_atom": 0, "magnetic_order": "none"}, "notes_on_the_results": {"notes": ["The plasma frequency is 3.44 eV along c, 1.07 along b and 0.80 along a, with a root mean square of 2.13. On their own k-mesh, these sums have 0.33 states per eV and atom at the Fermi level.", "The resistivity times λ is 18.4 × 10⁻¹⁶ Ω m² along c, 129 along b and 245 along a, with a harmonic mean of 45.4."]}, "run_times": {"this_property": ["r²SCAN+rVV10 single point with band energies, 7 runs (26 atoms, 72 k-points): from 47 s (bands at 70 k-points) to 5.6 min (bands at 320 k-points) on 16 vCPUs (Intel Xeon), summing to 22 min.", "BoltzTraP2, band interpolation and Boltzmann transport, 4 runs (26 atoms): from 2 s (9 bands, 30 irreducible k-points) to 4 s (10 bands, 420 irreducible k-points) on 4 vCPUs (AMD EPYC), summing to 12 s.", "Together these used 6.0 vCPU-hours."]}}